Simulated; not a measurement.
{"series": "Adsorption of the chlorosilanes on InP(100)-(2×2), ending in P dimers with one H each", "what_changes": "the number of Cl", "about": "These values are gathered from the members' own records, and the series may have further members that aren't given here. A pair of members is compared in the methods that have both. The methods disagree on it if two put it in opposite orders, each by more than any stated margin, and it's otherwise too close to tell if one is within that margin. Signs are counted likewise. A percentage is null where the mean size is within the margin. Agreement between methods doesn't show that they're right.", "quantities": [{"quantity": "adsorption energy, in eV", "methods_and_checks": ["Plane-wave PAW DFT, with one adsorbate in a periodic slab's cell. A learned potential proposed the poses, r²SCAN+rVV10 relaxed the best, and the other functionals took its lowest structure, which they relaxed again on metals and left as it was elsewhere, so another form may be lower in them. Each value is for the lowest structure found in which the adsorbate stays whole, counted from the clean slab and the free adsorbate, and is negative for binding. A member that reacted in every start, or in effect in its lowest structure, is missing. Reactions weren't searched for and no barrier was calculated, so a member with no remark on a lower product may be only metastable too. Members can also differ in their cell, as each one's coverage shows, and unlike surfaces in their slab's thickness and in how fully they're ended."], "members": [{"member": "SiH4", "note": "0.7 per nm²; no bond to the surface; its class is unchecked against measurements", "r²SCAN+rVV10": -0.29, "rev-vdW-DF2": -0.26, "RPBE-D3": -0.27, "HSE06-D3": -0.4, "ωB97M-V": -0.37}, {"member": "SiH2Cl2", "note": "0.7 per nm²; no bond to the surface; the search also met a lower product of a reaction, at -0.68 eV in r²SCAN+rVV10; its class is unchecked against measurements", "r²SCAN+rVV10": -0.5, "rev-vdW-DF2": -0.43, "RPBE-D3": -0.46, "HSE06-D3": -0.65, "ωB97M-V": -0.61}, {"member": "SiCl4", "note": "0.7 per nm²; no bond to the surface; the search also met a lower product of a reaction, at -0.77 eV in r²SCAN+rVV10; its class is unchecked against measurements", "r²SCAN+rVV10": -0.48, "rev-vdW-DF2": -0.42, "RPBE-D3": -0.47, "HSE06-D3": -0.67, "ωB97M-V": -0.59}], "agreement": {"margin": 0.05, "all methods": {"on_each_member's_sign": {"agree": 3, "disagree": 0}, "on_each_pair's_order": {"agree": 2, "disagree": 0, "too_close_to_tell": 1}}, "rev-vdW-DF2 against r²SCAN+rVV10": {"on_each_member's_sign": {"agree": 3, "disagree": 0}, "on_each_pair's_order": {"agree": 2, "disagree": 0, "too_close_to_tell": 1}, "mean_difference": 0.0533, "mean_absolute_difference_as_percent_of_the_mean_size": 12.6, "mean_absolute_difference_in_changes_between_members_as_percent_of_their_mean_size": 19.0}, "RPBE-D3 against r²SCAN+rVV10": {"on_each_member's_sign": {"agree": 3, "disagree": 0}, "on_each_pair's_order": {"agree": 2, "disagree": 0, "too_close_to_tell": 1}, "mean_difference": 0.0233, "mean_absolute_difference_as_percent_of_the_mean_size": 5.5, "mean_absolute_difference_in_changes_between_members_as_percent_of_their_mean_size": 14.3}, "HSE06-D3 against r²SCAN+rVV10": {"on_each_member's_sign": {"agree": 3, "disagree": 0}, "on_each_pair's_order": {"agree": 2, "disagree": 0, "too_close_to_tell": 1}, "mean_difference": -0.15, "mean_absolute_difference_as_percent_of_the_mean_size": 35.4, "mean_absolute_difference_in_changes_between_members_as_percent_of_their_mean_size": 38.1}, "ωB97M-V against r²SCAN+rVV10": {"on_each_member's_sign": {"agree": 3, "disagree": 0}, "on_each_pair's_order": {"agree": 2, "disagree": 0, "too_close_to_tell": 1}, "mean_difference": -0.1, "mean_absolute_difference_as_percent_of_the_mean_size": 23.6, "mean_absolute_difference_in_changes_between_members_as_percent_of_their_mean_size": 14.3}}}]}